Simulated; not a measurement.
{"series": "The head-to-tail 90° wall on (011), a twin that exchanges b and c, by the operation (a,c,b), moving so that each oxygen stays within its own tetrahedron of cations, with La in place of a cation, with a charge of −1, at (0, 0, 0) of the non-polar parent's cell, in a supercell of 264 sites", "what_changes": "the crystal", "about": "These values are gathered from the members' own records, and the series may have further members that aren't given here. A pair of members is compared in the methods that have both. The methods disagree on it if two put it in opposite orders, each by more than any stated margin, and it's otherwise too close to tell if one is within that margin. Signs are counted likewise. A percentage is null where the mean size is within the margin. Agreement between methods doesn't show that they're right.", "quantities": [{"quantity": "the defect's binding energy to the wall, in eV", "methods_and_checks": ["Plane-wave PAW DFT at 0 K in the DFT code. The structures are r²SCAN+rVV10's, and the other methods are single points on those, scaled to their own lattices. No measured binding energy was found. In cells of 1.5 to 2.25 times the area, those of 54 cases in wurtzites changed on average by 7% of their mean size (one more took another form), three in PbTiO₃ by 27% and nine in HfO₂ by 23%."], "members": [{"member": "HfO₂", "note": "The potential steps by 0.10 V at the wall, and the periodic cell distorts that, which can move this charged defect's energies by about 0.05 eV. At 2 of its places the flat wall was no minimum, and all or part of it moved with no barrier. At its lowest place the wall is partway through a step. Holding it there costs more for a larger area, so the binding depends on the defects' spacing.", "r²SCAN+rVV10": 0.174, "r²SCAN": 0.158, "PBEsol": 0.155, "LDA": 0.184, "HSE06": 0.153}, {"member": "Hf₀.₅Zr₀.₅O₂ (ordered, in planes that alternate along a)", "note": "The potential steps by 0.17 V at the wall, and the periodic cell distorts that, which can move this charged defect's energies by about 0.08 eV. At 1 of its places the flat wall was no minimum, and all or part of it moved with no barrier.", "r²SCAN+rVV10": 0.18, "r²SCAN": 0.168, "PBEsol": 0.169, "LDA": 0.197, "HSE06": 0.166}], "agreement": {"margin": 0.02, "all methods": {"on_each_member's_sign": {"agree": 2, "disagree": 0}, "on_each_pair's_order": {"agree": 0, "disagree": 0, "too_close_to_tell": 1}}, "r²SCAN against r²SCAN+rVV10": {"on_each_member's_sign": {"agree": 2, "disagree": 0}, "on_each_pair's_order": {"agree": 0, "disagree": 0, "too_close_to_tell": 1}, "mean_difference": -0.014, "mean_absolute_difference_as_percent_of_the_mean_size": 7.9, "mean_absolute_difference_in_changes_between_members_as_percent_of_their_mean_size": null}, "PBEsol against r²SCAN+rVV10": {"on_each_member's_sign": {"agree": 2, "disagree": 0}, "on_each_pair's_order": {"agree": 0, "disagree": 0, "too_close_to_tell": 1}, "mean_difference": -0.015, "mean_absolute_difference_as_percent_of_the_mean_size": 8.5, "mean_absolute_difference_in_changes_between_members_as_percent_of_their_mean_size": null}, "LDA against r²SCAN+rVV10": {"on_each_member's_sign": {"agree": 2, "disagree": 0}, "on_each_pair's_order": {"agree": 0, "disagree": 0, "too_close_to_tell": 1}, "mean_difference": 0.0135, "mean_absolute_difference_as_percent_of_the_mean_size": 7.6, "mean_absolute_difference_in_changes_between_members_as_percent_of_their_mean_size": null}, "HSE06 against r²SCAN+rVV10": {"on_each_member's_sign": {"agree": 2, "disagree": 0}, "on_each_pair's_order": {"agree": 0, "disagree": 0, "too_close_to_tell": 1}, "mean_difference": -0.0175, "mean_absolute_difference_as_percent_of_the_mean_size": 9.9, "mean_absolute_difference_in_changes_between_members_as_percent_of_their_mean_size": null}}}, {"quantity": "the highest climb to pass the defect, in the harder direction, less the clean wall's barrier, in eV", "methods_and_checks": ["Plane-wave PAW DFT at 0 K in the DFT code. The structures are r²SCAN+rVV10's, and the other methods are single points on those, scaled to their own lattices. These barriers are for a periodic cell, and none has been checked against a measurement. In AlN eight defects' effects on one changed by 100% of their mean size, on average, in a cell of twice the area."], "members": [{"member": "HfO₂", "note": "The potential steps by 0.10 V at the wall, and the periodic cell distorts that, which can move this charged defect's energies by about 0.05 eV. At 2 of its places the flat wall was no minimum, and all or part of it moved with no barrier. At its lowest place the wall is partway through a step. Holding it there costs more for a larger area, so the binding depends on the defects' spacing.", "r²SCAN+rVV10": 0.429, "r²SCAN": 0.387, "PBEsol": 0.372, "LDA": 0.419, "HSE06": 0.367}, {"member": "Hf₀.₅Zr₀.₅O₂ (ordered, in planes that alternate along a)", "note": "The potential steps by 0.17 V at the wall, and the periodic cell distorts that, which can move this charged defect's energies by about 0.08 eV. At 1 of its places the flat wall was no minimum, and all or part of it moved with no barrier.", "r²SCAN+rVV10": 0.413, "r²SCAN": 0.38, "PBEsol": 0.377, "LDA": 0.411, "HSE06": 0.38}], "agreement": {"margin": 0.02, "all methods": {"on_each_member's_sign": {"agree": 2, "disagree": 0}, "on_each_pair's_order": {"agree": 0, "disagree": 0, "too_close_to_tell": 1}}, "r²SCAN against r²SCAN+rVV10": {"on_each_member's_sign": {"agree": 2, "disagree": 0}, "on_each_pair's_order": {"agree": 0, "disagree": 0, "too_close_to_tell": 1}, "mean_difference": -0.0375, "mean_absolute_difference_as_percent_of_the_mean_size": 8.9, "mean_absolute_difference_in_changes_between_members_as_percent_of_their_mean_size": null}, "PBEsol against r²SCAN+rVV10": {"on_each_member's_sign": {"agree": 2, "disagree": 0}, "on_each_pair's_order": {"agree": 0, "disagree": 0, "too_close_to_tell": 1}, "mean_difference": -0.0465, "mean_absolute_difference_as_percent_of_the_mean_size": 11.0, "mean_absolute_difference_in_changes_between_members_as_percent_of_their_mean_size": null}, "LDA against r²SCAN+rVV10": {"on_each_member's_sign": {"agree": 2, "disagree": 0}, "on_each_pair's_order": {"agree": 0, "disagree": 0, "too_close_to_tell": 1}, "mean_difference": -0.006, "mean_absolute_difference_as_percent_of_the_mean_size": 1.4, "mean_absolute_difference_in_changes_between_members_as_percent_of_their_mean_size": null}, "HSE06 against r²SCAN+rVV10": {"on_each_member's_sign": {"agree": 2, "disagree": 0}, "on_each_pair's_order": {"agree": 0, "disagree": 0, "too_close_to_tell": 1}, "mean_difference": -0.0475, "mean_absolute_difference_as_percent_of_the_mean_size": 11.3, "mean_absolute_difference_in_changes_between_members_as_percent_of_their_mean_size": null}}}]}